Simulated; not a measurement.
{"formula": "In7S10", "space_group": "R32", "property": "surface energy and band edges", "of": {"face": "(0 1 -1 2)", "terminations": ["2 S, with In at 0.46 Å beneath it as cut", "In, with In at 0.09 Å and S at 0.37 Å beneath it as cut"]}, "method": {"name": "r²SCAN+rVV10 on a slab", "program": "dft"}, "notes": ["The cut breaks 4.7 In–S (2.40 to 2.51 Å) and 0.8 In–In (2.73 Å) bonds per nm², for the two new faces together.", "The slab's two sides differ, so its energy and stress are their means, and any pair of numbers is in the order of the terminations.", "The slab is bare and stoichiometric. A learned potential (PET-OMat) chose its cut.", "The remaining notes are on the crystal's structure and ground state.", "The gap in r²SCAN+rVV10 is typically 20 to 30% too narrow, by our tests."], "caution": "Some of these results are doubtful; see the notes after them.", "structure": {"cell": {"a": 13.329, "c": 17.435}, "sites": [["In", "6c", 0, 0, 0.0782], ["In", "18f", -0.0034, 0.5718, 0.7475], ["In", "18f", 0.0937, 0.8954, 0.27], ["S", "6c", 0, 0, 0.3274], ["S", "9d", 0.3963, 0, 0], ["S", "9e", 0.8336, 0, 0.5], ["S", "18f", 0.0342, 0.5759, 0.3948], ["S", "18f", 0.0482, 0.1934, 0.1324]], "relaxed_in": "r²SCAN+rVV10", "starting_structure": "a guess, made by putting other elements into another crystal's structure, and relaxing or resizing it with learned potentials", "slab": {"atoms": 102, "thickness_A": 20.9, "surface_cell": {"a": 9.64, "b": 13.33, "gamma": 90.0}}}, "values": {"mean_surface_energy_J_per_m2": null, "ionisation_energy_eV": null, "electron_affinity_eV": null}, "ground_state": {"method": "r²SCAN+rVV10", "program": "dft", "energy_above_hull_meV_per_atom": 64, "magnetic_order": "none"}, "notes_on_the_results": {"notes": ["As cut, the slab has an electric field inside, from a polar cut or from charge that passes between its sides, and it wasn't relaxed. Another termination of this face needn't have one. Such a field tilts a slab's levels, and makes its energy depend on its thickness. So its figures are unreliable, and none is given as a value."], "on_the_method": {"known_error": "None applies, since it gives no value."}}, "run_times": {"this_property": ["The learned potential PET-OMat, first guess at the structure, which DFT may not use (34 atoms): 9 s on 4 vCPUs (Intel Xeon).", "The learned potential PET-OMat, screening and relaxations of candidate slabs, 4 runs: from 2.8 min (at most 128 atoms, 1 face) to 7.4 min (at most 200 atoms, 4 faces) on 16 vCPUs (AMD EPYC), summing to 19 min.", "r²SCAN+rVV10 single point, 16 runs: from 17 s (34 atoms, 24 k-points) to 8.1 min (102 atoms, 30 k-points, cell with vacuum) on 16 vCPUs, summing to 34 min.", "r²SCAN+rVV10 relaxation in a fixed cell, 5 runs (cell with vacuum): from 59 s (68 atoms, 4 k-points, 6 steps) to 3.1 min (170 atoms, 2 k-points, 7 steps) on 16 vCPUs (AMD EPYC), summing to 11 min.", "r²SCAN+rVV10 single point with band energies, 3 runs: from 12 s (34 atoms, 3×3×3 k-mesh, bands at 1 k-point) to 8.7 min (170 atoms, 4 k-points, bands at 12 k-points, cell with vacuum) on 16 vCPUs (AMD EPYC), summing to 12 min.", "HSE06 single point with band energies (34 atoms, 3×3×3 k-mesh, bands at 1 k-point): 57 s on 32 vCPUs (AMD EPYC).", "HSE06 single point (68 atoms, 2 k-points, cell with vacuum): 1.7 min on 16 vCPUs (AMD EPYC).", "Together these used 21 vCPU-hours.", "These runs were for 5 cuts of its faces together."]}}